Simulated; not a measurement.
{"material": "Cmc2₁ BaMgF₄(010) on Fd-3m Ge(110)", "family": "junctions of semiconductors and insulators", "design": {"substrate": "Ge", "film": "BaMgF4", "fit": 1}, "method": "One abrupt interface between two stoichiometric slabs in vacuum, at 0 K, with the film strained to the substrate. Indices are on the axes of each space group's standard setting. Each crystal was relaxed beforehand in r²SCAN+rVV10 in VASP. The learned potential PET-MAD ranked its faces and endings, and with D3 chose the arrangement, and but for magnetic metals and some other magnets set the film's thinning and inner displacements and each slab's far face, which DFT holds as they are. r²SCAN+rVV10 in our DFT code (PAW, 480 eV, dipole correction) relaxed up to 6 Å on each side of the interface, and the same atoms of each slab alone, for up to three pairs of endings. The values are those of the pair with the highest work of separation less the cost of its two cuts, which is the potential's less what the bare slabs gain in DFT. Band edges are those of the unstrained bulk crystals in HSE06, plus any spin–orbit shift from r²SCAN in VASP, lined up by the atoms' potentials in each slab's middle, and followed to the interface along any field there.", "check_against_measurements": {"summary": "The valence offsets were compared with published measurements on 103 pairs, whatever face was measured, and the conduction offsets on 40, many of them derived from measured gaps. They were 0.91 and 0.93 eV off (root mean square). Half of the valence offsets were within 0.38 eV, but 19 missed by over 1 eV, and the worst by 3.9 eV. Sorted afterwards, those with a face that is said to be made neutral by a partly filled plane, or with a warning of a field, did no better than predicting no change, and those with a gap of over 6 eV were about 1.2 eV off. The work and the dipole are unchecked. About a fifth of the library was added after this comparison: most of its magnets, ordered alloys and semimetals, every crystal of over 24 atoms, and those with Pr, Nd or a noble gas.", "properties": {"valence offset": {"bar": "missed, with a mean error in a change of 0.92 eV, against a bar of 0.35 and 1.76 for predicting no change", "least_change_taken_as_resolved": "0.95 eV"}, "conduction offset": {"bar": "missed, with a mean error in a change of 0.70 eV, against a bar of 0.35 and 1.42 for predicting no change", "least_change_taken_as_resolved": "0.95 eV"}}}, "known_limit": "Our DFT code often warns that a k-mesh, which is shifted off Γ, lacks the crystal's symmetry. For 107 bulk crystals with that warning, the HSE06 gaps were within 0.1 eV of VASP's. Its effect on the slabs is untested.", "warnings": ["Nothing tests how far the two crystals would react in time, or whether this interface could be grown. Other faces, endings or oxygen contents can give very different values."], "substrate": {"formula": "Ge", "space_group": "Fd-3m", "lattice_lengths_A": [5.658, 5.658, 5.658], "face": "(110)", "cells_in_the_ending": 1, "outer_planes_before_relaxing": "Ge₂, Ge₂ at 2.0 Å", "hse06_gap_eV": 0.67, "r2scan_rvv10_gap_without_spin_orbit_coupling_eV": 0.44, "spin_orbit_coupling_included": true, "bare_ionisation_energy_eV": 4.73, "bare_electron_affinity_eV": 4.06}, "film": {"formula": "BaMgF4", "space_group": "Cmc2_1", "lattice_lengths_A": [4.108, 14.245, 5.765], "face": "(010)", "cells_in_the_ending": 1, "outer_planes_before_relaxing": "F, F at 0.4 Å, Ba at 0.7 Å, MgF at 1.6 Å", "on_the_relaxed_bare_face": "each element's outermost atom lies at a depth of 0.0 Å for F, 0.9 Å for Ba and 1.4 Å for Mg", "note": "The lattice lengths are the unstrained crystal's, and the bare levels the strained film's.", "hse06_gap_eV": 9.46, "r2scan_rvv10_gap_without_spin_orbit_coupling_eV": 8.11, "spin_orbit_coupling_included": true, "bare_ionisation_energy_eV": 10.28, "bare_electron_affinity_eV": 0.82}, "fit": "1 cell of BaMgF₄(010) on 1 of Ge(110), with [100] along [1-10], in 22.6 Å² and 60 atoms; the film is strained by −1.8% and −2.6% in the plane and +1.8% along its normal", "values": {"valence_offset_eV": -6.21, "conduction_offset_eV": 2.59, "work_of_separation_J_per_m2": 0.43, "shortest_distance_across_A": 2.46, "interface_dipole_eV": -0.65, "alignment": "straddling (type I), with the lower conduction edge in Ge and the higher valence edge in Ge"}, "standard_errors": {}, "definitions": {"valence_offset_eV": "The film's valence edge less the substrate's.", "conduction_offset_eV": "The film's conduction edge less the substrate's.", "work_of_separation_J_per_m2": "The energy to part the interface into two relaxed slabs, with the film still strained.", "shortest_distance_across_A": "The shortest distance between an atom of the substrate and one of the film.", "interface_dipole_eV": "How far joining raises the film's levels against the substrate's, from where a common vacuum level puts them."}, "search": ["the learned potential PET-MAD, with D3's dispersion, relaxed 32 placings, and has a work of separation of 0.46 J/m² for this one", "Ge ends, before relaxing and in one cell of its face, in Ge₂, Ge₂ at 2.0 Å", "BaMgF₄ ends, before relaxing and in one cell of its face, in F, F at 0.4 Å, Ba at 0.7 Å, MgF at 1.6 Å", "the far face of Ge, away from the interface, is capped with hydrogen, which the count of atoms includes"], "other_endings": [], "bonding": "shortest distance across 2.46 Å (F–Ge, the film's atom first); contacts within 1.17 times their covalent radii and 0.7 Å of both atoms' shortest: Ba–Ge 4.4 per nm² at 3.40 Å", "structure": {"cell_A": [[4.001, 0.0, 0.0], [0.0, 5.658, 0.0], [0.0, 0.0, 57.6]], "symbols": "Ge Ge Ge Ge Ge Ge Ge Ge Ge Ge Ge Ge Ge Ge Ge Ge Ge Ge Ge Ge Ge Ge H H F F Ba Mg F F F F Mg Ba F F F F Ba Mg F F F F Mg Ba F F F F Ba Mg F F F F Mg Ba F F", "substrate_atoms": 24, "positions_from_the_learned_potential_A": [[2.0, 4.23, 8.3], [0.0, 2.85, 8.3], [0.0, 1.42, 10.28], [2.0, 0.0, 10.28], [2.0, 4.25, 12.28], [0.0, 2.83, 12.28], [0.0, 1.41, 14.28], [2.0, 5.66, 14.28], [2.0, 4.24, 16.28], [0.0, 2.83, 16.28], [0.0, 1.41, 18.28], [2.0, 0.0, 18.28], [2.0, 4.24, 20.28], [0.0, 2.83, 20.28], [0.0, 1.41, 22.28], [2.0, 5.66, 22.28], [2.0, 4.26, 24.31], [4.0, 2.83, 24.27], [4.0, 1.47, 26.3], [2.0, 0.04, 26.31], [2.0, 3.97, 28.08], [4.0, 2.6, 28.48], [2.0, 5.14, 7.06], [0.01, 1.94, 7.06], [2.0, 2.06, 50.54], [2.0, 4.91, 50.24], [4.0, 3.47, 49.67], [2.0, 0.77, 49.1], [4.0, 0.77, 48.93], [2.0, 2.44, 47.99], [2.0, 5.3, 47.47], [4.0, 3.63, 46.58], [2.0, 3.62, 46.46], [4.0, 0.63, 45.61], [2.0, 2.15, 45.24], [2.0, 4.77, 44.88], [4.0, 1.94, 43.32], [4.0, 4.98, 42.96], [2.0, 3.46, 42.59], [4.0, 0.8, 41.74], [2.0, 0.81, 41.63], [4.0, 2.53, 40.8], [4.0, 5.35, 40.15], [2.0, 3.64, 39.32], [4.0, 3.63, 39.21], [2.0, 0.63, 38.36], [4.0, 2.15, 37.99], [4.0, 4.77, 37.63], [2.0, 1.94, 36.06], [2.0, 4.98, 35.71], [4.0, 3.44, 35.4], [2.0, 0.79, 34.48], [4.0, 0.79, 34.33], [2.0, 2.54, 33.54], [2.0, 5.33, 32.85], [4.0, 3.65, 31.94], [2.0, 3.6, 31.9], [4.0, 0.62, 31.22], [2.0, 2.03, 30.88], [2.0, 4.75, 30.17]], "relaxed_positions_A": [[2.0, 4.23, 8.3], [0.0, 2.85, 8.3], [0.0, 1.42, 10.28], [2.0, 0.0, 10.28], [2.0, 4.25, 12.28], [0.0, 2.83, 12.28], [0.0, 1.41, 14.28], [2.0, 5.66, 14.28], [2.0, 4.24, 16.28], [0.0, 2.83, 16.28], [0.0, 1.41, 18.28], [2.0, 0.0, 18.28], [2.0, 4.24, 20.28], [0.0, 2.83, 20.28], [0.0, 1.41, 22.28], [2.0, 5.66, 22.28], [2.0, 4.24, 24.29], [4.0, 2.82, 24.28], [4.0, 1.45, 26.3], [2.0, 0.03, 26.3], [2.0, 3.92, 27.99], [4.0, 2.6, 28.49], [2.0, 5.14, 7.06], [0.01, 1.94, 7.06], [2.0, 2.07, 50.6], [2.0, 4.91, 50.3], [4.0, 3.48, 49.73], [2.0, 0.78, 49.15], [4.0, 0.77, 48.99], [2.0, 2.45, 48.05], [2.0, 5.31, 47.52], [4.0, 3.63, 46.64], [2.0, 3.62, 46.51], [4.0, 0.63, 45.67], [2.0, 2.16, 45.3], [2.0, 4.78, 44.94], [4.0, 1.95, 43.37], [4.0, 4.99, 43.02], [2.0, 3.46, 42.64], [4.0, 0.8, 41.8], [2.0, 0.81, 41.69], [4.0, 2.53, 40.86], [4.0, 5.36, 40.21], [2.0, 3.64, 39.38], [4.0, 3.63, 39.27], [2.0, 0.63, 38.42], [4.0, 2.16, 38.04], [4.0, 4.78, 37.69], [2.0, 1.95, 36.12], [2.0, 4.99, 35.77], [4.0, 3.46, 35.39], [2.0, 0.8, 34.53], [4.0, 0.79, 34.41], [2.0, 2.56, 33.63], [2.0, 5.32, 32.93], [4.0, 3.63, 32.09], [2.0, 3.6, 31.96], [4.0, 0.58, 31.23], [2.0, 2.0, 30.97], [2.0, 4.73, 30.3]], "largest_force_eV_per_A": 0.078}, "notes_on_the_results": {"warnings": ["In the slab of BaMgF₄, the elements' potentials have shifted from the bulk's by amounts that differ by 0.28 eV, and their mean places its edges."]}, "run_times": ["structure search with the learned potential PET-MAD and D3 (60 atoms): 204 s on 16 vCPUs (AMD EPYC).", "r²SCAN+rVV10 potentials and edges of a bulk crystal in our DFT code, 2 runs (2 to 12 atoms): 3 to 6 s each on 16 vCPUs (AMD EPYC).", "HSE06 band edges of a bulk crystal in our DFT code, 2 runs (2 to 12 atoms): 4 to 13 s each on 16 vCPUs (AMD EPYC).", "r²SCAN+rVV10 relaxation of a slab in our DFT code, 3 runs (24 to 60 atoms): 30 to 142 s each on 16 vCPUs (AMD EPYC).", "r²SCAN+rVV10 single point of a slab in our DFT code, 3 runs (24 to 60 atoms): 21 to 80 s each on 16 vCPUs (Intel Xeon)."]}